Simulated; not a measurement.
{"material": "P-4m2 AlInP₂(001) [zincblende (100)] on P4/nmm ThOSe(001)", "family": "junctions of semiconductors and insulators", "design": {"substrate": "ThOSe", "film": "AlInP2", "fit": 1}, "method": "One abrupt interface between two stoichiometric slabs in vacuum, at 0 K, with the film strained to the substrate. Indices are on the axes of each space group's standard setting. Each crystal was relaxed beforehand in r²SCAN+rVV10 in VASP. The learned potential PET-MAD ranked its faces and endings, and with D3 chose the arrangement, and but for magnetic metals and some other magnets set the film's thinning and inner displacements and each slab's far face, which DFT holds as they are. r²SCAN+rVV10 in our DFT code (PAW, 480 eV, dipole correction) relaxed up to 6 Å on each side of the interface, and the same atoms of each slab alone, for up to three pairs of endings. The values are those of the pair with the highest work of separation less the cost of its two cuts, which is the potential's less what the bare slabs gain in DFT. Band edges are those of the unstrained bulk crystals in HSE06, plus any spin–orbit shift from r²SCAN in VASP, lined up by the atoms' potentials in each slab's middle, and followed to the interface along any field there.", "check_against_measurements": {"summary": "The valence offsets were compared with published measurements on 103 pairs, whatever face was measured, and the conduction offsets on 40, many of them derived from measured gaps. They were 0.91 and 0.93 eV off (root mean square). Half of the valence offsets were within 0.38 eV, but 19 missed by over 1 eV, and the worst by 3.9 eV. Sorted afterwards, those with a face that is said to be made neutral by a partly filled plane, or with a warning of a field, did no better than predicting no change, and those with a gap of over 6 eV were about 1.2 eV off. The work and the dipole are unchecked. About a fifth of the library was added after this comparison: most of its magnets, ordered alloys and semimetals, every crystal of over 24 atoms, and those with Pr, Nd or a noble gas.", "properties": {"valence offset": {"bar": "missed, with a mean error in a change of 0.92 eV, against a bar of 0.35 and 1.76 for predicting no change", "least_change_taken_as_resolved": "0.95 eV"}, "conduction offset": {"bar": "missed, with a mean error in a change of 0.70 eV, against a bar of 0.35 and 1.42 for predicting no change", "least_change_taken_as_resolved": "0.95 eV"}}}, "warnings": ["Under this face, AlInP₂'s ordered cell has planes with unlike shares of In and Al, where a random alloy's are alike. So its bare levels and the values belong to this ordering and ending, and needn't be the alloy's.", "AlInP₂ is a small ordered cell, which stands for a crystal whose mixed atoms are usually disordered. Its gap and band edges may differ from a random one's by a few tenths of an eV.", "Nothing tests how far the two crystals would react in time, or whether this interface could be grown. Other faces, endings or oxygen contents can give very different values."], "caution": "Some of these results are doubtful; see the notes after them.", "substrate": {"formula": "ThOSe", "space_group": "P4/nmm", "lattice_lengths_A": [4.03, 4.03, 7.042], "face": "(001)", "cells_in_the_ending": 1, "outer_planes_before_relaxing": "Se, Th at 1.2 Å, O₂ at 2.5 Å", "on_the_relaxed_bare_face": "each element's outermost atom lies at a depth of 0.0 Å for Se, 1.3 Å for Th and 2.6 Å for O", "hse06_gap_eV": 1.31, "r2scan_rvv10_gap_without_spin_orbit_coupling_eV": 1.17, "spin_orbit_coupling_included": true, "bare_ionisation_energy_eV": 6.3, "bare_electron_affinity_eV": 4.99}, "film": {"formula": "AlInP2", "space_group": "P-4m2", "lattice_lengths_A": [4.0, 4.0, 5.688], "face": "(001)", "cells_in_the_ending": 2, "outer_planes_before_relaxing": "In, P₂ at 1.5 Å, Al₂ at 2.8 Å", "on_the_relaxed_bare_face": "each element's outermost atom lies at a depth of 0.0 Å for In, 0.3 Å for P and 1.7 Å for Al", "note": "The lattice lengths are the unstrained crystal's, and the bare levels the strained film's.", "hse06_gap_eV": 2.19, "r2scan_rvv10_gap_without_spin_orbit_coupling_eV": 1.84, "spin_orbit_coupling_included": true, "bare_ionisation_energy_eV": 5.3, "bare_electron_affinity_eV": 3.12}, "fit": "2 cells of AlInP₂(001) on 2 of ThOSe(001), with [110] along [110], in 32.5 Å² and 80 atoms; the film is strained by +0.8% and +0.8% in the plane and −0.8% along its normal", "values": {"valence_offset_eV": 0.63, "conduction_offset_eV": 1.5, "work_of_separation_J_per_m2": 0.79, "shortest_distance_across_A": 2.84, "interface_dipole_eV": -0.37, "alignment": "staggered (type II), with the lower conduction edge in ThOSe and the higher valence edge in AlInP₂"}, "standard_errors": {}, "definitions": {"valence_offset_eV": "The film's valence edge less the substrate's.", "conduction_offset_eV": "The film's conduction edge less the substrate's.", "work_of_separation_J_per_m2": "The energy to part the interface into two relaxed slabs, with the film still strained.", "shortest_distance_across_A": "The shortest distance between an atom of the substrate and one of the film.", "interface_dipole_eV": "How far joining raises the film's levels against the substrate's, from where a common vacuum level puts them."}, "search": ["the learned potential PET-MAD, with D3's dispersion, relaxed 32 placings, and has a work of separation of 0.81 J/m² for this one", "ThOSe ends, before relaxing and in one cell of its face, in Se, Th at 1.2 Å, O₂ at 2.5 Å", "AlInP₂(001) is made neutral by a partly filled outer plane, and ends, before relaxing and in 2 cells of its face, in In, P₂ at 1.5 Å, Al₂ at 2.8 Å", "AlInP₂'s indices are on its ordered cell's axes, and its (001) is the (100) face of its parent zincblende"], "other_endings": [], "bonding": "shortest distance across 2.84 Å (In–Se, the film's atom first); contacts within 1.17 times their covalent radii and 0.7 Å of both atoms' shortest: In–Se 6.2 per nm² at 2.84 Å, P–Th 6.2 per nm² at 3.59 Å", "structure": {"cell_A": [[4.03, 4.03, 0.0], [-4.03, 4.03, 0.0], [0.0, 0.0, 64.0]], "symbols": "Se Th O O Th Se Se Th O O Th Se Se Th O O Th Se Se Th O O Th Se Se Th O O Th Se Se Th O O Th Se Se Th O O Th Se Se Th O O Th Se In P P Al Al P P In In P P Al Al P P In In P P Al Al P P In In P P Al Al P P In", "substrate_atoms": 48, "positions_from_the_learned_potential_A": [[-2.02, 4.03, 7.72], [-0.0, 2.01, 9.01], [-4.03, 4.03, 10.3], [-2.01, 6.05, 10.3], [-2.02, 4.03, 11.62], [0.0, 2.02, 12.83], [-2.02, 4.03, 14.77], [0.0, 2.02, 16.0], [0.0, 0.0, 17.32], [2.02, 2.02, 17.32], [-2.02, 4.03, 18.65], [0.0, 2.02, 19.87], [-2.02, 4.03, 21.82], [0.0, 2.02, 23.04], [0.0, 0.0, 24.37], [2.02, 2.02, 24.37], [-2.02, 4.03, 25.69], [0.0, 2.02, 26.92], [-2.02, 4.03, 28.86], [-0.0, 2.01, 30.06], [-4.03, 4.03, 31.38], [-2.01, 6.04, 31.36], [-2.02, 4.03, 32.69], [0.03, 2.01, 33.89], [2.01, 4.03, 7.72], [-0.0, 6.04, 9.01], [0.0, 4.03, 10.3], [-2.01, 2.02, 10.3], [2.02, 4.03, 11.62], [0.0, 6.05, 12.83], [2.02, 4.03, 14.77], [0.0, 6.05, 16.0], [0.0, 4.03, 17.32], [2.02, 6.05, 17.32], [2.02, 4.03, 18.65], [0.0, 6.05, 19.87], [2.02, 4.03, 21.82], [0.0, 6.05, 23.04], [0.0, 4.03, 24.37], [2.02, 6.05, 24.37], [2.02, 4.03, 25.69], [0.0, 6.05, 26.92], [2.02, 4.03, 28.86], [-0.0, 6.04, 30.06], [0.0, 4.03, 31.38], [-2.01, 2.01, 31.41], [2.01, 4.03, 32.69], [-0.03, 6.04, 33.89], [2.01, 6.04, 56.28], [-0.34, 6.05, 55.98], [0.34, 2.02, 55.99], [-0.0, 0.01, 54.64], [-0.0, 4.04, 54.64], [-2.02, 4.02, 53.33], [2.01, 4.05, 53.33], [2.01, 6.05, 51.8], [2.01, 2.02, 51.8], [-0.01, 6.05, 50.26], [-0.01, 2.02, 50.26], [4.02, 4.03, 48.98], [-0.01, 4.03, 48.98], [-2.02, 4.03, 47.69], [2.01, 4.03, 47.69], [2.01, 6.05, 46.16], [2.01, 2.02, 46.16], [-0.01, 6.05, 44.62], [-0.01, 2.02, 44.62], [4.02, 4.03, 43.34], [-0.01, 4.03, 43.34], [-2.02, 4.03, 42.05], [2.01, 4.03, 42.05], [2.01, 6.05, 40.48], [2.01, 2.02, 40.53], [-0.04, 6.05, 38.98], [0.03, 2.02, 38.98], [4.02, 4.04, 37.67], [-0.01, 4.03, 37.68], [-2.02, 3.69, 36.36], [2.01, 4.38, 36.36], [2.01, 2.02, 35.93]], "relaxed_positions_A": [[-2.02, 4.03, 7.72], [-0.0, 2.01, 9.01], [-4.03, 4.03, 10.3], [-2.01, 6.05, 10.3], [-2.02, 4.03, 11.62], [0.0, 2.02, 12.83], [-2.02, 4.03, 14.77], [0.0, 2.02, 16.0], [0.0, 0.0, 17.32], [2.02, 2.02, 17.32], [-2.02, 4.03, 18.65], [0.0, 2.02, 19.87], [-2.02, 4.03, 21.82], [0.0, 2.02, 23.04], [0.0, 0.0, 24.37], [2.02, 2.02, 24.37], [-2.02, 4.03, 25.69], [0.0, 2.02, 26.92], [-2.02, 4.03, 28.86], [0.0, 2.02, 30.08], [-4.03, 4.03, 31.4], [-2.02, 6.05, 31.38], [-2.02, 4.03, 32.72], [0.03, 2.02, 33.93], [2.01, 4.03, 7.72], [-0.0, 6.04, 9.01], [0.0, 4.03, 10.3], [-2.01, 2.02, 10.3], [2.02, 4.03, 11.62], [0.0, 6.05, 12.83], [2.02, 4.03, 14.77], [0.0, 6.05, 16.0], [0.0, 4.03, 17.32], [2.02, 6.05, 17.32], [2.02, 4.03, 18.65], [0.0, 6.05, 19.87], [2.02, 4.03, 21.82], [0.0, 6.05, 23.04], [0.0, 4.03, 24.37], [2.02, 6.05, 24.37], [2.02, 4.03, 25.69], [0.0, 6.05, 26.92], [2.02, 4.03, 28.86], [-0.01, 6.05, 30.08], [-0.0, 4.03, 31.4], [-2.02, 2.02, 31.42], [2.01, 4.03, 32.72], [-0.03, 6.05, 33.93], [2.02, 6.04, 56.23], [-0.34, 6.05, 55.94], [0.34, 2.02, 55.94], [0.0, 0.01, 54.59], [-0.0, 4.04, 54.59], [-2.01, 4.02, 53.29], [2.01, 4.05, 53.29], [2.01, 6.05, 51.75], [2.01, 2.02, 51.75], [-0.0, 6.05, 50.22], [-0.0, 2.02, 50.22], [4.03, 4.03, 48.93], [-0.0, 4.03, 48.93], [-2.02, 4.03, 47.65], [2.01, 4.03, 47.65], [2.01, 6.05, 46.11], [2.01, 2.02, 46.11], [-0.0, 6.05, 44.58], [-0.0, 2.02, 44.58], [4.03, 4.03, 43.29], [-0.0, 4.03, 43.29], [-2.02, 4.03, 42.01], [2.01, 4.03, 42.01], [2.01, 6.05, 40.45], [2.01, 2.02, 40.49], [-0.03, 6.05, 38.93], [0.03, 2.02, 38.93], [4.03, 4.03, 37.62], [-0.0, 4.03, 37.62], [-2.02, 3.67, 36.29], [2.02, 4.39, 36.29], [2.01, 2.02, 35.96]], "largest_force_eV_per_A": 0.014}, "notes_on_the_results": {"warnings": ["AlInP₂'s bare levels, and so the dipole, are those of its partly filled plane, and may be far from a real surface's. So may the line-up, where the crystals hardly bond."]}, "run_times": ["structure search with the learned potential PET-MAD and D3 (80 atoms): 153 s on 16 vCPUs (Intel Xeon).", "r²SCAN+rVV10 potentials and edges of a bulk crystal in our DFT code, 2 runs (4 to 6 atoms): 5 to 6 s each on 16 vCPUs (AMD EPYC).", "HSE06 band edges of a bulk crystal in our DFT code, 2 runs (4 to 6 atoms): 7 to 9 s each on 16 vCPUs (AMD EPYC).", "r²SCAN+rVV10 relaxation of a slab in our DFT code, 3 runs (32 to 80 atoms): 24 to 274 s each on 16 vCPUs (AMD EPYC).", "r²SCAN+rVV10 single point of a slab in our DFT code, 3 runs (32 to 80 atoms): 11 to 104 s each on 16 vCPUs (AMD EPYC)."]}